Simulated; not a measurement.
{"material": "P4₁2₁2 SiO₂(101) on R-3m Sr₃V₂O₈(0001)", "family": "junctions of semiconductors and insulators", "design": {"substrate": "Sr3V2O8", "film": "SiO2 P4_12_12", "fit": 1}, "method": "One abrupt interface between two stoichiometric slabs in vacuum, at 0 K, with the film strained to the substrate. Indices are on the axes of each space group's standard setting. Each crystal was relaxed beforehand in r²SCAN+rVV10 in VASP. The learned potential PET-MAD ranked its faces and endings, and with D3 chose the arrangement, and but for magnetic metals and some other magnets set the film's thinning and inner displacements and each slab's far face, which DFT holds as they are. r²SCAN+rVV10 in our DFT code (PAW, 480 eV, dipole correction) relaxed up to 6 Å on each side of the interface, and the same atoms of each slab alone, for up to three pairs of endings. The values are those of the pair with the highest work of separation less the cost of its two cuts, which is the potential's less what the bare slabs gain in DFT. Band edges are those of the unstrained bulk crystals in HSE06, plus any spin–orbit shift from r²SCAN in VASP, lined up by the atoms' potentials in each slab's middle, and followed to the interface along any field there.", "check_against_measurements": {"summary": "The valence offsets were compared with published measurements on 103 pairs, whatever face was measured, and the conduction offsets on 40, many of them derived from measured gaps. They were 0.91 and 0.93 eV off (root mean square). Half of the valence offsets were within 0.38 eV, but 19 missed by over 1 eV, and the worst by 3.9 eV. Sorted afterwards, those with a face that is said to be made neutral by a partly filled plane, or with a warning of a field, did no better than predicting no change, and those with a gap of over 6 eV were about 1.2 eV off. The work and the dipole are unchecked. About a fifth of the library was added after this comparison: most of its magnets, ordered alloys and semimetals, every crystal of over 24 atoms, and those with Pr, Nd or a noble gas.", "properties": {"valence offset": {"bar": "missed, with a mean error in a change of 0.92 eV, against a bar of 0.35 and 1.76 for predicting no change", "least_change_taken_as_resolved": "0.95 eV"}, "conduction offset": {"bar": "missed, with a mean error in a change of 0.70 eV, against a bar of 0.35 and 1.42 for predicting no change", "least_change_taken_as_resolved": "0.95 eV"}}}, "known_limit": "Our DFT code often warns that a k-mesh, which is shifted off Γ, lacks the crystal's symmetry. For 107 bulk crystals with that warning, the HSE06 gaps were within 0.1 eV of VASP's. Its effect on the slabs is untested.", "warnings": ["Nothing tests how far the two crystals would react in time, or whether this interface could be grown. Other faces, endings or oxygen contents can give very different values."], "caution": "Some of these results are doubtful; see the notes after them.", "substrate": {"formula": "Sr3V2O8", "space_group": "R-3m", "lattice_lengths_A": [5.579, 5.579, 20.135], "face": "(0001)", "cells_in_the_ending": 1, "outer_planes_before_relaxing": "Sr, O₃ at 0.6 Å, V at 1.2 Å, SrO at 2.5 Å", "on_the_relaxed_bare_face": "each element's outermost atom lies at a depth of 0.0 Å for Sr, 0.2 Å for O and 1.0 Å for V", "hse06_gap_eV": 5.23, "r2scan_rvv10_gap_without_spin_orbit_coupling_eV": 4.06, "spin_orbit_coupling_included": true, "bare_ionisation_energy_eV": 5.38, "bare_electron_affinity_eV": 0.14}, "film": {"formula": "SiO2", "space_group": "P4_12_12", "lattice_lengths_A": [4.954, 4.954, 6.855], "face": "(101)", "cells_in_the_ending": 1, "outer_planes_before_relaxing": "O, SiO at 1.5 Å, SiO₂ at 2.0 Å, SiO₂ at 2.5 Å", "on_the_relaxed_bare_face": "each element's outermost atom lies at a depth of 0.0 Å for O and 1.1 Å for Si", "note": "The lattice lengths are the unstrained crystal's, and the bare levels the strained film's.", "hse06_gap_eV": 7.56, "r2scan_rvv10_gap_without_spin_orbit_coupling_eV": 6.27, "spin_orbit_coupling_included": false, "bare_ionisation_energy_eV": 11.36, "bare_electron_affinity_eV": 3.81}, "fit": "2 cells of SiO₂(101) on 3 of Sr₃V₂O₈(0001), with [010] along [10-10], in 80.9 Å² and 237 atoms; the film is strained by −1.1% and −2.5% in the plane and −0.2% along its normal", "values": {"valence_offset_eV": -0.6, "conduction_offset_eV": 1.73, "work_of_separation_J_per_m2": 2.14, "shortest_distance_across_A": 1.59, "interface_dipole_eV": 5.39, "alignment": "straddling (type I), with the lower conduction edge in Sr₃V₂O₈ and the higher valence edge in Sr₃V₂O₈"}, "standard_errors": {}, "definitions": {"valence_offset_eV": "The film's valence edge less the substrate's.", "conduction_offset_eV": "The film's conduction edge less the substrate's.", "work_of_separation_J_per_m2": "The energy to part the interface into two relaxed slabs, with the film still strained.", "shortest_distance_across_A": "The shortest distance between an atom of the substrate and one of the film.", "interface_dipole_eV": "How far joining raises the film's levels against the substrate's, from where a common vacuum level puts them."}, "search": ["the learned potential PET-MAD, with D3's dispersion, relaxed 32 placings, and has a work of separation of 0.70 J/m² for this one", "Sr₃V₂O₈ ends, before relaxing and in one cell of its face, in Sr, O₃ at 0.6 Å, V at 1.2 Å, SrO at 2.5 Å", "SiO₂ ends, before relaxing and in one cell of its face, in O, SiO at 1.5 Å, SiO₂ at 2.0 Å, SiO₂ at 2.5 Å", "SiO₂ is chiral, and the search may have laid it in either hand"], "other_endings": [], "bonding": "shortest distance across 1.59 Å (Si–O, the film's atom first); contacts within 1.17 times their covalent radii and 0.7 Å of both atoms' shortest: Si–O 2.5 per nm² at 1.59–1.64 Å, O–V 1.2 per nm² at 2.05 Å, O–Sr 7.4 per nm² at 2.37–2.87 Å, Si–Sr 1.2 per nm² at 3.12 Å", "structure": {"cell_A": [[0.0, 9.663, 0.0], [-8.368, -4.831, 0.0], [0.0, 0.0, 53.76]], "symbols": "Sr O O O V O Sr O V O O O Sr Sr O O O V O Sr O V O O O Sr Sr O O O V O Sr O V O O O Sr Sr O O O V O Sr O V O O O Sr Sr O O O V O Sr O V O O O Sr Sr O O O V O Sr O V O O O Sr Sr O O O V O Sr O V O O O Sr Sr O O O V O Sr O V O O O Sr Sr O O O V O Sr O V O O O Sr O Si O O Si O O Si O O Si O O Si O O Si O O Si O O Si O O Si O O Si O O Si O O Si O O Si O O Si O O Si O O Si O O Si O O Si O O Si O O Si O O Si O O Si O O Si O O Si O O Si O O Si O O Si O O Si O O Si O O Si O O Si O O Si O O Si O O Si O O Si O O Si O O Si O O Si O O Si O O Si O", "substrate_atoms": 117, "positions_from_the_learned_potential_A": [[-5.68, 0.01, 6.78], [-6.92, 2.18, 7.21], [-4.07, 2.73, 7.41], [-5.95, 4.95, 7.02], [-2.84, 1.61, 7.8], [-2.6, 4.67, 9.06], [-5.74, 3.41, 9.2], [-2.69, 1.29, 9.47], [-2.8, 4.83, 10.74], [-4.18, 3.99, 11.27], [-7.0, 4.08, 11.41], [-5.65, 1.63, 11.24], [-2.79, 1.61, 11.88], [-5.58, 3.22, 13.3], [-4.18, 0.81, 13.9], [-1.4, 0.81, 13.9], [-2.79, 3.22, 13.9], [-2.79, 4.83, 14.48], [-5.58, 3.22, 15.71], [-2.79, 1.61, 15.95], [-2.79, 4.83, 16.18], [-5.58, 3.22, 17.41], [-1.4, 2.42, 17.99], [-4.18, 2.42, 17.99], [-2.79, 0.0, 17.99], [-2.79, 4.83, 18.59], [-2.79, 1.61, 20.01], [-4.22, 4.12, 20.6], [-7.06, 3.91, 20.57], [-5.5, 1.64, 20.44], [-5.59, 3.22, 21.11], [-2.42, 1.28, 22.31], [-5.84, 0.26, 22.64], [-5.58, 2.92, 22.76], [-2.72, 1.59, 23.96], [-4.23, 1.0, 24.45], [-1.52, 0.74, 24.81], [-2.58, 3.26, 24.35], [-5.28, 3.32, 25.1], [-0.1, 0.01, 6.78], [-1.34, 2.18, 7.21], [-6.86, -2.1, 7.41], [-0.37, 4.95, 7.02], [-5.63, -3.23, 7.8], [-5.39, -0.16, 9.06], [-0.16, 3.41, 9.2], [-5.48, 6.12, 9.47], [-5.58, 0.0, 10.74], [-6.97, -0.84, 11.27], [-1.42, 4.08, 11.41], [-0.07, 1.63, 11.24], [-5.58, -3.22, 11.88], [-8.37, -1.61, 13.3], [-6.97, -4.03, 13.9], [-4.18, 5.64, 13.9], [-5.58, -1.61, 13.9], [-5.58, -0.0, 14.48], [-0.0, 3.22, 15.71], [-5.58, -3.22, 15.95], [-5.58, -0.0, 16.18], [-0.0, 3.22, 17.41], [-4.18, -2.42, 17.99], [-6.97, -2.42, 17.99], [-5.58, 4.83, 17.99], [-5.58, -0.0, 18.59], [-5.58, -3.22, 20.01], [-7.03, -0.76, 20.54], [-1.43, 4.01, 20.6], [-8.36, -3.2, 20.48], [-0.01, 3.21, 21.13], [-6.1, 6.02, 22.35], [-0.04, 0.08, 22.69], [-8.34, -1.7, 22.82], [-5.71, -3.21, 23.96], [-7.03, -3.58, 24.99], [-4.35, 5.56, 24.43], [-5.31, -1.58, 24.09], [-0.18, 3.2, 25.17], [-2.89, 4.84, 6.78], [-4.13, 7.01, 7.21], [-1.28, 7.56, 7.41], [-3.16, 0.12, 7.02], [-0.05, 6.44, 7.8], [-8.18, 4.67, 9.06], [-2.95, -1.42, 9.2], [-8.27, 1.29, 9.47], [-0.01, 0.0, 10.74], [-1.39, 8.82, 11.27], [-4.21, -0.75, 11.41], [-2.86, 6.47, 11.24], [-0.0, 6.44, 11.88], [-2.79, -1.61, 13.3], [-1.39, 5.64, 13.9], [-6.97, 0.81, 13.9], [-0.0, 8.05, 13.9], [-0.0, -0.0, 14.48], [-2.79, -1.61, 15.71], [0.0, 6.44, 15.95], [-0.0, -0.0, 16.18], [-2.79, -1.61, 17.41], [-6.97, 2.42, 17.99], [-1.39, 7.25, 17.99], [-8.37, 0.0, 17.99], [-0.0, -0.0, 18.59], [-8.37, 1.61, 20.01], [-1.43, -0.77, 20.46], [-4.25, -0.84, 20.69], [-2.78, 6.47, 20.48], [-2.77, -1.59, 21.11], [-8.33, 1.36, 22.54], [-2.56, 5.13, 22.7], [-2.52, 7.86, 22.76], [-8.33, 1.66, 24.26], [-1.5, 6.13, 24.87], [-7.25, 0.53, 24.97], [-7.84, 3.24, 24.63], [-3.06, -1.46, 25.06], [-0.24, 0.49, 46.98], [-1.19, 0.2, 45.81], [-2.84, 0.56, 45.91], [-1.3, 3.46, 45.3], [-5.78, -1.47, 44.99], [-5.4, 4.87, 45.1], [-4.54, -2.42, 45.1], [-3.98, 5.72, 44.86], [-0.74, 1.02, 44.41], [-7.17, -1.99, 44.58], [-0.45, 2.58, 44.3], [-3.57, 0.71, 43.32], [-0.68, 3.08, 42.79], [-4.06, 5.31, 41.79], [-5.64, 5.68, 41.8], [-3.86, -1.06, 41.37], [-0.22, 3.5, 41.33], [-8.14, -4.62, 41.25], [-7.32, -2.2, 40.85], [-6.87, -3.74, 40.77], [-3.22, 1.35, 40.73], [-1.46, 3.27, 40.32], [-3.02, 2.9, 40.31], [-6.39, 5.54, 39.28], [-3.57, 3.13, 38.81], [-6.94, 5.31, 37.78], [-0.14, 0.86, 37.77], [-6.73, -1.06, 37.36], [-3.09, 3.5, 37.32], [-2.64, 0.22, 37.24], [-1.82, 2.63, 36.84], [-1.37, 1.09, 36.77], [-6.09, -3.48, 36.72], [-4.33, -1.56, 36.31], [-5.89, -1.94, 36.3], [-0.89, 0.71, 35.27], [-6.44, -1.7, 34.8], [-1.44, 0.48, 33.77], [-3.01, 0.86, 33.76], [-1.24, 3.77, 33.36], [-5.96, -1.33, 33.31], [-5.51, 5.05, 33.24], [-4.69, -2.2, 32.83], [-4.24, 5.92, 32.76], [-0.6, 1.35, 32.71], [-7.19, -1.56, 32.28], [-0.39, 2.9, 32.3], [-3.82, 5.48, 31.28], [-0.87, 3.1, 30.75], [-3.99, 4.93, 29.79], [-5.59, 5.2, 29.37], [-3.64, -1.45, 29.74], [-0.43, 3.25, 29.22], [-8.23, 4.77, 28.9], [-7.39, -2.42, 28.95], [-6.99, -3.94, 28.96], [-3.12, 0.98, 28.78], [-1.55, 2.91, 28.16], [-3.2, 2.56, 28.32], [-4.06, -1.94, 27.19], [-0.24, 5.32, 46.98], [-1.19, 5.04, 45.81], [-2.84, 5.39, 45.91], [-1.3, 8.29, 45.3], [-5.78, 3.36, 44.99], [-5.4, 0.04, 45.1], [-4.54, 2.41, 45.1], [-3.98, 0.88, 44.86], [-0.74, 5.85, 44.41], [-7.17, 2.84, 44.58], [-0.45, 7.41, 44.3], [-3.57, 5.54, 43.32], [-0.68, 7.91, 42.79], [-4.06, 0.48, 41.79], [-5.64, 0.85, 41.8], [-3.86, 3.77, 41.37], [-0.22, 8.33, 41.33], [-8.14, 0.22, 41.25], [-7.32, 2.63, 40.85], [-6.87, 1.09, 40.77], [-3.22, 6.19, 40.73], [-1.46, 8.1, 40.32], [-3.02, 7.73, 40.31], [-6.39, 0.71, 39.28], [-3.57, -1.7, 38.81], [-6.94, 0.48, 37.78], [-0.14, 5.69, 37.77], [-6.73, 3.77, 37.36], [-3.09, -1.33, 37.32], [-2.64, 5.05, 37.24], [-1.82, 7.46, 36.84], [-1.37, 5.92, 36.77], [-6.09, 1.35, 36.72], [-4.33, 3.27, 36.31], [-5.89, 2.9, 36.3], [-0.89, 5.54, 35.27], [-6.44, 3.13, 34.8], [-1.44, 5.31, 33.77], [-3.01, 5.69, 33.76], [-1.24, 8.6, 33.36], [-5.96, 3.5, 33.31], [-5.51, 0.22, 33.24], [-4.69, 2.63, 32.83], [-4.24, 1.09, 32.76], [-0.6, 6.19, 32.71], [-7.19, 3.27, 32.28], [-0.38, 7.73, 32.3], [-3.83, 0.67, 31.27], [-0.84, 7.95, 30.75], [-3.99, 0.1, 29.78], [-5.61, 0.3, 29.36], [-3.64, 3.38, 29.71], [-0.38, 8.08, 29.22], [-8.27, -0.05, 28.91], [-7.35, 2.39, 28.99], [-7.0, 0.86, 28.98], [-3.08, 5.8, 28.82], [-1.53, 7.73, 28.21], [-3.15, 7.38, 28.38], [-4.18, 2.89, 27.19]], "relaxed_positions_A": [[-5.68, 0.01, 6.78], [-6.92, 2.18, 7.21], [-4.07, 2.73, 7.41], [-5.95, 4.95, 7.02], [-2.84, 1.61, 7.8], [-2.6, 4.67, 9.06], [-5.74, 3.41, 9.2], [-2.69, 1.29, 9.47], [-2.8, 4.83, 10.74], [-4.18, 3.99, 11.27], [-7.0, 4.08, 11.41], [-5.65, 1.63, 11.24], [-2.79, 1.61, 11.88], [-5.58, 3.22, 13.3], [-4.18, 0.81, 13.9], [-1.4, 0.81, 13.9], [-2.79, 3.22, 13.9], [-2.79, 4.83, 14.48], [-5.58, 3.22, 15.71], [-2.79, 1.61, 15.95], [-2.79, 4.83, 16.18], [-5.58, 3.22, 17.41], [-1.4, 2.42, 17.99], [-4.18, 2.42, 17.99], [-2.79, 0.0, 17.99], [-2.79, 4.83, 18.59], [-2.79, 1.61, 20.01], [-4.44, 4.36, 20.89], [-7.18, 3.76, 20.76], [-5.37, 1.66, 20.47], [-5.64, 3.15, 21.26], [-2.94, 0.96, 22.27], [-5.68, -0.14, 22.79], [-5.7, 2.77, 22.88], [-3.04, 1.61, 23.83], [-4.33, 0.83, 24.59], [-1.61, 1.06, 24.61], [-3.05, 3.32, 23.88], [-5.56, 3.39, 25.25], [-0.1, 0.01, 6.78], [-1.34, 2.18, 7.21], [-6.86, -2.1, 7.41], [-0.37, 4.95, 7.02], [-5.63, -3.23, 7.8], [-5.39, -0.16, 9.06], [-0.16, 3.41, 9.2], [-5.48, 6.12, 9.47], [-5.58, 0.0, 10.74], [-6.97, -0.84, 11.27], [-1.42, 4.08, 11.41], [-0.07, 1.63, 11.24], [-5.58, -3.22, 11.88], [-8.37, -1.61, 13.3], [-6.97, -4.03, 13.9], [-4.18, 5.64, 13.9], [-5.58, -1.61, 13.9], [-5.58, 0.0, 14.48], [0.0, 3.22, 15.71], [-5.58, -3.22, 15.95], [-5.58, 0.0, 16.18], [0.0, 3.22, 17.41], [-4.18, -2.42, 17.99], [-6.97, -2.42, 17.99], [-5.58, 4.83, 17.99], [-5.58, 0.0, 18.59], [-5.58, -3.22, 20.01], [-7.13, -0.63, 20.71], [-1.55, 3.87, 20.64], [-8.15, -3.22, 20.56], [-0.07, 3.19, 21.2], [-6.31, 5.51, 24.0], [-0.09, 0.16, 22.75], [-8.51, -1.87, 22.85], [-5.7, -2.87, 24.97], [-6.3, -4.13, 26.54], [-4.48, 7.28, 23.84], [-6.79, -1.63, 24.95], [-0.93, 3.32, 25.36], [-2.89, 4.84, 6.78], [-4.13, 7.01, 7.21], [-1.28, 7.56, 7.41], [-3.16, 0.12, 7.02], [-0.05, 6.44, 7.8], [-8.18, 4.67, 9.06], [-2.95, -1.42, 9.2], [-8.27, 1.29, 9.47], [-0.01, 0.0, 10.74], [-1.39, 8.82, 11.27], [-4.21, -0.75, 11.41], [-2.86, 6.47, 11.24], [0.0, 6.44, 11.88], [-2.79, -1.61, 13.3], [-1.39, 5.64, 13.9], [-6.97, 0.81, 13.9], [0.0, 8.05, 13.9], [0.0, 0.0, 14.48], [-2.79, -1.61, 15.71], [0.0, 6.44, 15.95], [0.0, 0.0, 16.18], [-2.79, -1.61, 17.41], [-6.97, 2.42, 17.99], [-1.39, 7.25, 17.99], [-8.37, 0.0, 17.99], [0.0, 0.0, 18.59], [-8.37, 1.61, 20.01], [-1.53, -0.59, 20.38], [-4.33, -1.13, 20.82], [-2.53, 6.51, 20.51], [-2.68, -1.56, 21.15], [-7.92, 0.99, 23.24], [-2.81, 5.35, 22.72], [-2.09, 7.9, 22.73], [-8.33, 1.61, 24.74], [-1.53, 5.88, 25.04], [-7.16, 1.17, 26.13], [-8.34, 3.28, 24.7], [-2.59, -1.22, 25.12], [-0.43, 0.48, 46.27], [-1.39, 0.2, 45.1], [-3.04, 0.56, 45.2], [-1.5, 3.46, 44.59], [-5.97, -1.48, 44.28], [-5.59, 4.86, 44.4], [-4.73, -2.42, 44.4], [-4.17, 5.71, 44.16], [-0.94, 1.02, 43.7], [-7.37, -1.99, 43.88], [-0.64, 2.57, 43.59], [-3.76, 0.7, 42.61], [-0.88, 3.08, 42.09], [-4.26, 5.31, 41.08], [-5.83, 5.68, 41.09], [-4.06, -1.07, 40.67], [-0.42, 3.5, 40.62], [-8.34, -4.62, 40.55], [-7.51, -2.21, 40.14], [-7.07, -3.75, 40.07], [-3.42, 1.35, 40.02], [-1.65, 3.26, 39.62], [-3.22, 2.89, 39.6], [-6.59, 5.54, 38.57], [-3.77, 3.12, 38.1], [-7.13, 5.31, 37.08], [-0.33, 0.85, 37.06], [-6.93, -1.07, 36.66], [-3.29, 3.5, 36.61], [-2.84, 0.21, 36.54], [-2.02, 2.62, 36.13], [-1.57, 1.08, 36.06], [-6.29, -3.48, 36.01], [-4.52, -1.57, 35.61], [-6.09, -1.94, 35.59], [-1.09, 0.71, 34.56], [-6.64, -1.71, 34.1], [-1.63, 0.47, 33.07], [-3.2, 0.85, 33.05], [-1.43, 3.76, 32.65], [-6.16, -1.34, 32.6], [-5.71, 5.04, 32.53], [-4.89, -2.21, 32.12], [-4.44, 5.91, 32.05], [-0.79, 1.35, 32.01], [-7.37, -1.58, 31.61], [-0.56, 2.9, 31.6], [-3.94, 5.37, 30.63], [-0.92, 3.22, 30.05], [-4.22, 4.67, 29.21], [-5.82, 4.56, 28.95], [-4.31, -1.51, 28.97], [-0.25, 2.87, 28.63], [-8.25, 4.35, 27.96], [-7.39, -2.99, 28.75], [-6.92, -4.36, 27.99], [-3.46, 0.79, 28.01], [-1.42, 2.27, 27.7], [-3.07, 2.36, 27.79], [-4.38, -2.24, 26.4], [-0.43, 5.32, 46.27], [-1.39, 5.03, 45.1], [-3.04, 5.39, 45.2], [-1.5, 8.29, 44.59], [-5.97, 3.35, 44.28], [-5.59, 0.03, 44.4], [-4.73, 2.41, 44.4], [-4.17, 0.88, 44.16], [-0.94, 5.85, 43.7], [-7.37, 2.84, 43.88], [-0.64, 7.41, 43.59], [-3.76, 5.53, 42.61], [-0.88, 7.91, 42.09], [-4.26, 0.48, 41.08], [-5.83, 0.84, 41.09], [-4.06, 3.76, 40.67], [-0.42, 8.33, 40.62], [-8.34, 0.21, 40.55], [-7.51, 2.62, 40.14], [-7.07, 1.08, 40.07], [-3.42, 6.18, 40.02], [-1.65, 8.09, 39.62], [-3.22, 7.72, 39.6], [-6.59, 0.71, 38.57], [-3.77, -1.71, 38.1], [-7.13, 0.47, 37.08], [-0.33, 5.68, 37.06], [-6.93, 3.76, 36.66], [-3.29, -1.34, 36.61], [-2.84, 5.04, 36.54], [-2.02, 7.46, 36.13], [-1.57, 5.91, 36.06], [-6.29, 1.35, 36.01], [-4.52, 3.26, 35.61], [-6.09, 2.89, 35.59], [-1.09, 5.54, 34.56], [-6.64, 3.12, 34.1], [-1.63, 5.31, 33.07], [-3.2, 5.68, 33.05], [-1.43, 8.6, 32.65], [-6.16, 3.5, 32.6], [-5.71, 0.21, 32.53], [-4.89, 2.62, 32.12], [-4.44, 1.08, 32.05], [-0.79, 6.18, 32.01], [-7.39, 3.25, 31.6], [-0.6, 7.73, 31.57], [-4.12, 0.62, 30.53], [-1.18, 8.09, 30.1], [-4.49, 0.1, 29.05], [-5.97, 0.54, 28.55], [-3.56, 3.21, 29.11], [-0.74, 7.95, 28.54], [-8.14, -0.69, 27.73], [-8.22, 1.78, 28.47], [-7.32, 0.71, 27.7], [-3.51, 5.68, 28.17], [-2.08, 7.81, 27.62], [-3.64, 7.24, 27.79], [-3.56, 3.04, 26.47]], "largest_force_eV_per_A": 0.041}, "notes_on_the_results": {"warnings": ["Alone, the slab of SiO₂ has states deep in its gap, as a face that isn't fully reconstructed does. Its bare levels, the dipole and the work may therefore be far from a real surface's, and so may the line-up where the crystals hardly bond.", "The joined cell has rearranged, moving an atom of O in Sr₃V₂O₈ by 2.0 Å and an atom of O in SiO₂ by 1.3 Å, and another search could end elsewhere."]}, "run_times": ["structure search with the learned potential PET-MAD and D3 (237 atoms): 567 s on 16 vCPUs (Intel Xeon).", "r²SCAN+rVV10 potentials and edges of a bulk crystal in our DFT code, 2 runs (12 to 13 atoms): 4 to 11 s each on 16 vCPUs (AMD EPYC).", "HSE06 band edges of a bulk crystal in our DFT code, 2 runs (12 to 13 atoms): 8 to 22 s each on 16 vCPUs (AMD EPYC).", "r²SCAN+rVV10 relaxation of a slab in our DFT code, 3 runs (117 to 237 atoms): 69 to 2,090 s each on 16 vCPUs (AMD EPYC).", "r²SCAN+rVV10 single point of a slab in our DFT code (237 atoms): 858 s on 60 vCPUs (Intel Xeon).", "r²SCAN+rVV10 single point of a slab in our DFT code, 2 runs (117 to 120 atoms): 85 to 334 s each on 16 vCPUs (AMD EPYC)."]}